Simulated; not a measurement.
{"formula": "La3(TeO6)(BO3)", "space_group": "P6_3", "property": "Raman spectrum", "method": {"name": "harmonic modes at Γ, from force constants, Born charges and Raman tensors by perturbation theory in r²SCAN, with Placzek's formula for a powder's areas at 532 nm and 300 K, off resonance", "program": "The DFT code, with our own scripts for the modes, their symmetries and their areas", "known_error": "In our tests on 40 insulators, half of 110 measured Raman lines were met within 1.4%, and nine in ten within 7%; the line of largest area was the one that is measured strongest in 8 of 10 crystals (whose spectra we took from memory), and no efficiency was set against a measured one."}, "notes": ["Strongest means of largest area. Widths aren't calculated, and a narrow line may stand taller.", "Only a few kinds of bond are examined in naming a mode's motion, so it may also stretch others.", "Stability away from Γ wasn't calculated.", "The values leave out spin–orbit coupling.", "The remaining notes are on the crystal's structure and ground state.", "The gap in r²SCAN is typically 20 to 30% too narrow, by our tests."], "caution": "Some of these results are doubtful; see the notes after them.", "values": {"lines_allowed_by_symmetry": 40, "strongest_line_cm-1": 719, "strongest_line_percent_of_area": 12, "strongest_line_efficiency_1e-9_per_cm_per_sr": 51, "total_efficiency_1e-9_per_cm_per_sr": 440, "lines": [{"frequency_cm-1": 92, "symmetry": "A", "area_percent_of_strongest": 48, "kinetic_energy_and_motion": "La 84%, O 15%"}, {"frequency_cm-1": 93, "symmetry": "E2", "area_percent_of_strongest": 11, "kinetic_energy_and_motion": "La 73%, O 20%"}, {"frequency_cm-1": 104, "symmetry": "E1", "area_percent_of_strongest": 8, "kinetic_energy_and_motion": "La 68%, O 27%"}, {"frequency_cm-1": 118, "symmetry": "E2", "area_percent_of_strongest": 7, "kinetic_energy_and_motion": "La 71%, Te 20%"}, {"frequency_cm-1": 124, "symmetry": "E1", "area_percent_of_strongest": 22, "kinetic_energy_and_motion": "La 95%"}, {"frequency_cm-1": 136, "symmetry": "E2", "area_percent_of_strongest": 17, "kinetic_energy_and_motion": "La 68%, O 22%"}, {"frequency_cm-1": 142, "symmetry": "A", "area_percent_of_strongest": 50, "kinetic_energy_and_motion": "O 51%, La 24%, Te 23%"}, {"frequency_cm-1": 154, "symmetry": "E1", "area_percent_of_strongest": 22, "kinetic_energy_and_motion": "La 42%, O 40%, Te 18%"}, {"frequency_cm-1": 161, "symmetry": "E2", "area_percent_of_strongest": 10, "kinetic_energy_and_motion": "La 51%, O 40%"}, {"frequency_cm-1": 161, "symmetry": "A", "area_percent_of_strongest": 6, "kinetic_energy_and_motion": "La 51%, O 42%"}, {"frequency_cm-1": 193, "symmetry": "A", "area_percent_of_strongest": 6, "kinetic_energy_and_motion": "O 53%, La 43%"}, {"frequency_cm-1": 197, "symmetry": "E1", "area_percent_of_strongest": 7, "kinetic_energy_and_motion": "O 69%, La 17%"}, {"frequency_cm-1": 199, "symmetry": "E2", "area_percent_of_strongest": 20, "kinetic_energy_and_motion": "O 58%, La 21%, Te 16%"}, {"frequency_cm-1": 220, "symmetry": "E1", "area_percent_of_strongest": 10, "kinetic_energy_and_motion": "O 84%"}, {"frequency_cm-1": 225, "symmetry": "E2", "area_percent_of_strongest": 2, "kinetic_energy_and_motion": "O 73%; stretches La–O"}, {"frequency_cm-1": 227, "symmetry": "A", "area_percent_of_strongest": 8, "kinetic_energy_and_motion": "O 75%; stretches La–O"}, {"frequency_cm-1": 244, "symmetry": "A", "area_percent_of_strongest": "<1", "kinetic_energy_and_motion": "O 78%; stretches La–O"}, {"frequency_cm-1": 257, "symmetry": "A", "area_percent_of_strongest": 6, "kinetic_energy_and_motion": "O 80%; stretches La–O"}, {"frequency_cm-1": 271, "symmetry": "E1", "area_percent_of_strongest": 3, "kinetic_energy_and_motion": "O 84%; stretches La–O"}, {"frequency_cm-1": 297, "symmetry": "E2", "area_percent_of_strongest": 4, "kinetic_energy_and_motion": "O 94%; bends TeO₆ groups"}, {"frequency_cm-1": 310, "symmetry": "E1", "area_percent_of_strongest": 73, "kinetic_energy_and_motion": "O 90%; bends TeO₆ groups"}, {"frequency_cm-1": 326, "symmetry": "E2", "area_percent_of_strongest": 62, "kinetic_energy_and_motion": "O 95%; turns BO₃ groups"}, {"frequency_cm-1": 384, "symmetry": "E1", "area_percent_of_strongest": 2, "kinetic_energy_and_motion": "O 81%, Te 18%; bends TeO₆ groups"}, {"frequency_cm-1": 396, "symmetry": "A", "area_percent_of_strongest": 6, "kinetic_energy_and_motion": "O 74%, Te 25%; bends TeO₆ groups"}, {"frequency_cm-1": 407, "symmetry": "E2", "area_percent_of_strongest": 47, "kinetic_energy_and_motion": "O 95%; bends TeO₆ groups"}, {"frequency_cm-1": 470, "symmetry": "A", "area_percent_of_strongest": 37, "kinetic_energy_and_motion": "O 99%; bends TeO₆ groups"}, {"frequency_cm-1": 472, "symmetry": "E2", "area_percent_of_strongest": 68, "kinetic_energy_and_motion": "O 88%; bends TeO₆ groups"}, {"frequency_cm-1": 481, "symmetry": "E1", "area_percent_of_strongest": 5, "kinetic_energy_and_motion": "O 91%; bends TeO₆ groups"}, {"frequency_cm-1": 548, "symmetry": "E2", "area_percent_of_strongest": 2, "kinetic_energy_and_motion": "O 96%; stretches Te–O antisymmetrically"}, {"frequency_cm-1": 550, "symmetry": "E1", "area_percent_of_strongest": 17, "kinetic_energy_and_motion": "O 99%; stretches Te–O antisymmetrically"}, {"frequency_cm-1": 594, "symmetry": "A", "area_percent_of_strongest": 25, "kinetic_energy_and_motion": "O 93%; stretches Te–O antisymmetrically"}, {"frequency_cm-1": 594, "symmetry": "E2", "area_percent_of_strongest": 5, "kinetic_energy_and_motion": "O 93%; bends BO₃ groups"}, {"frequency_cm-1": 600, "symmetry": "E1", "area_percent_of_strongest": 21, "kinetic_energy_and_motion": "O 93%; bends BO₃ groups"}, {"frequency_cm-1": 660, "symmetry": "E2", "area_percent_of_strongest": 2, "kinetic_energy_and_motion": "O 90%; stretches Te–O antisymmetrically"}, {"frequency_cm-1": 663, "symmetry": "E1", "area_percent_of_strongest": 48, "kinetic_energy_and_motion": "O 93%; stretches Te–O antisymmetrically"}, {"frequency_cm-1": 686, "symmetry": "A", "area_percent_of_strongest": 28, "kinetic_energy_and_motion": "B 80%, O 20%; bends BO₃ groups"}, {"frequency_cm-1": 719, "symmetry": "A", "area_percent_of_strongest": 100, "kinetic_energy_and_motion": "O 98%; stretches Te–O"}, {"frequency_cm-1": 936, "symmetry": "A", "area_percent_of_strongest": 12, "kinetic_energy_and_motion": "O 100%; stretches B–O symmetrically"}, {"frequency_cm-1": 1253, "symmetry": "E2", "area_percent_of_strongest": 3, "kinetic_energy_and_motion": "B 73%, O 26%; stretches B–O antisymmetrically"}, {"frequency_cm-1": 1302, "symmetry": "E1", "area_percent_of_strongest": 32, "kinetic_energy_and_motion": "B 75%, O 25%; stretches B–O antisymmetrically"}], "optical_modes_by_where_symmetry_allows_them": {"Raman": "14E2", "Raman and infrared": "13A + 13E1", "neither Raman nor infrared": "14B"}, "mean_electronic_permittivity": 3.8}, "structure": {"cell": {"a": 8.929, "c": 5.685}, "sites": [["La", "6c", 0.0729, 0.3523, 0], ["B", "2a", 0, 0, 0.334], ["Te", "2b", "1/3", "2/3", 0.4588], ["O", "6c", 0.0393, 0.1697, 0.3414], ["O", "6c", 0.1365, 0.605, 0.25], ["O", "6c", 0.2236, 0.7579, 0.6541]], "relaxed_in": "r²SCAN", "starting_structure": "a guess, made by putting other elements into another crystal's structure, and relaxing or resizing it with learned potentials"}, "ground_state": {"method": "r²SCAN", "program": "dft", "energy_above_hull_meV_per_atom": 0, "magnetic_order": "none"}, "notes_on_the_results": {"notes": ["The line at 310 cm⁻¹ is 73% as strong as the strongest, so the calculation's error could make them change places.", "In the vibration at 719 cm⁻¹, with the largest move of an atom taken as 0.1 Å, the first-order changes of length include +0.04 to +0.10 Å for Te–O (1.91 to 1.96 Å long, and changing most at 1.91) and −0.08 to 0.00 Å for La–O (2.38 to 2.68 Å long, and changing most at 2.38).", "For the three strongest lines, the sites with at least 15% of the kinetic energy are: O3 (84%) in the A line at 719 cm⁻¹; O2 (43%) and O3 (41%) in the E1 line at 310 cm⁻¹; O3 (54%) and O2 (30%) in the E2 line at 472 cm⁻¹. An element's sites are numbered in the structure's order.", "Polar modes are given at their transverse frequencies, with only the Raman area that is scattered within about 15 cm⁻¹ of those. Their longitudinal and oblique waves scatter at other frequencies, up to 1336 cm⁻¹, and are left out of the lines, the total and the shares."]}, "run_times": {"this_property": ["r²SCAN DFPT Γ-point phonons, permittivity and Born charges with their ground state (28 atoms, 36 k-points, further k-points of its own for the field's response): 86 s on 16 vCPUs (AMD EPYC).", "r²SCAN DFPT Raman tensors and χ⁽²⁾ with their ground state (28 atoms, 12 k-points, further k-points of its own for the field's response): 97 s on 16 vCPUs (AMD EPYC).", "Together these used 49 vCPU-minutes."]}}